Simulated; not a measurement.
{"formula": "Zr2O(AsO4)2", "space_group": "C2/m", "property": "phonon spectrum", "method": {"name": "harmonic phonons by finite displacements in r²SCAN", "program": "The DFT code for the forces and phonopy 4.13 for the interpolation, with our own scripts for the force constants and sums", "known_error": "In our tests of r²SCAN on insulators without moments, the highest optical frequency at Γ, without any longitudinal shift, was typically 1.3% from the measured one (91 crystals) and the entropy at 298 K 1.2% (62), with nine in ten within about 6 and 4%, but one soft polar mode was 30% too low."}, "notes": ["The force constants are from frozen waves at 6 distinct wavevectors, on a superlattice that is at least 13 Å across.", "The LO–TO splitting is from Born charges and ε∞ found by perturbation theory with r²SCAN.", "The optical frequencies at Γ are without the shift of the longitudinal modes.", "The sums over the modes are given whether or not the crystal survives to each temperature, and leave out anharmonicity and thermal expansion.", "An instability between the calculated wavevectors could be missed, as could a weak one to a uniform strain.", "The Debye temperature is that of a Debye spectrum with the same mean frequency, and can lie far from the usual one, which rests on the sound waves.", "The dispersion's lines are in the reciprocal axes of the conventional cell, and run from Γ up to the wave that doubles the primitive cell. A point with * is interpolated, which is least sure for the lowest branches, and can make a real mode imaginary. At ζ = 0 the longitudinal modes have their shift for that direction.", "Wavevectors q are in the reciprocal axes of the conventional cell.", "The remaining notes are on the crystal's structure and ground state.", "The gap in r²SCAN is typically 20 to 30% too narrow, by our tests."], "caution": "The crystal's structure or ground state is in some doubt; see the notes after the results.", "structure": {"cell": {"a": 14.041, "b": 6.864, "c": 10.437, "beta": 132.33}, "sites": [["Zr", "4i", 0.0447, 0, 0.3599], ["Zr", "4i", 0.1502, 0, 0.0946], ["As", "4i", 0.25, 0, 0.8375], ["As", "4i", 0.373, 0, 0.5437], ["O", "4i", 0.042, 0, 0.1564], ["O", "4i", 0.1115, 0, 0.6247], ["O", "4i", 0.168, 0, 0.9055], ["O", "4i", 0.2446, 0, 0.5265], ["O", "4i", 0.3221, 0, 0.3444], ["O", "8j", 0.0377, 0.3003, 0.3509], ["O", "8j", 0.1608, 0.3019, 0.0969]], "relaxed_in": "r²SCAN", "starting_structure": "a guess, made by putting other elements into another crystal's structure, and relaxing or resizing it with learned potentials"}, "values": {"has_imaginary_modes": false, "highest_frequency_cm-1": 1022, "optical_frequencies_at_gamma_cm-1": [47, 53, 68, 92, 98, 100, 102, 111, 131, 132, 142, 156, 161, 168, 175, 177, 192, 201, 201, 210, 218, 231, 232, 240, 247, 247, 252, 262, 264, 276, 278, 280, 282, 301, 311, 313, 324, 331, 335, 336, 364, 367, 386, 394, 399, 399, 409, 412, 417, 428, 445, 465, 477, 478, 482, 495, 503, 589, 659, 773, 802, 817, 820, 821, 830, 849, 881, 884, 887, 900, 904, 934, 945, 972, 977], "highest_longitudinal_frequency_at_gamma_cm-1": 1018, "frequencies_at_zone_boundary_cm-1": {"q = (0, 0, 1/2)": [44, 57, 62, 66, 68, 73, 73, 100, 104, 107, 117, 120, 129, 132, 150, 151, 170, 183, 184, 197, 201, 204, 209, 218, 223, 226, 234, 244, 250, 256, 261, 268, 272, 280, 287, 291, 294, 299, 317, 334, 336, 343, 349, 380, 382, 385, 387, 406, 415, 417, 419, 424, 434, 438, 460, 475, 475, 494, 503, 527, 613, 669, 773, 816, 820, 821, 839, 845, 852, 857, 881, 884, 913, 928, 941, 944, 983, 988], "q = (1, 0, 1/2)": [45, 50, 65, 65, 71, 82, 87, 94, 96, 98, 104, 113, 134, 139, 148, 153, 167, 186, 187, 189, 190, 200, 213, 221, 224, 237, 241, 249, 253, 262, 264, 264, 268, 270, 287, 295, 303, 313, 324, 324, 329, 342, 343, 347, 379, 380, 387, 398, 407, 407, 410, 426, 447, 450, 461, 463, 483, 487, 507, 537, 647, 658, 776, 806, 817, 820, 821, 848, 857, 881, 881, 884, 907, 922, 940, 947, 979, 994], "q = (1, 0, 0)": [53, 65, 66, 76, 79, 94, 97, 98, 99, 101, 106, 108, 108, 133, 144, 165, 166, 178, 181, 185, 192, 202, 220, 221, 223, 228, 242, 245, 247, 249, 260, 260, 271, 272, 290, 290, 303, 315, 317, 332, 336, 348, 355, 359, 384, 388, 388, 390, 396, 403, 424, 429, 434, 442, 460, 470, 473, 488, 518, 553, 603, 666, 779, 808, 816, 820, 821, 843, 852, 881, 884, 898, 904, 923, 940, 940, 964, 1012], "q = (1/2, 1/2, 0)": [57, 60, 90, 97, 110, 113, 116, 123, 128, 132, 136, 142, 143, 150, 166, 166, 175, 182, 188, 198, 199, 206, 213, 214, 219, 224, 239, 250, 262, 269, 274, 274, 288, 290, 294, 298, 301, 301, 311, 326, 327, 333, 343, 351, 351, 373, 378, 387, 392, 395, 419, 430, 448, 454, 465, 478, 487, 488, 505, 535, 589, 656, 775, 804, 817, 818, 829, 832, 860, 874, 919, 923, 926, 932, 944, 964, 971, 1017], "q = (1/2, 1/2, 1/2)": [72, 75, 85, 99, 110, 115, 115, 120, 124, 131, 136, 138, 145, 154, 158, 167, 168, 184, 189, 201, 202, 209, 210, 213, 221, 225, 236, 252, 267, 270, 274, 277, 284, 288, 294, 296, 304, 308, 313, 317, 324, 332, 350, 352, 355, 357, 379, 384, 401, 402, 420, 429, 444, 462, 473, 477, 477, 492, 506, 523, 606, 656, 771, 807, 818, 819, 829, 831, 856, 875, 918, 921, 930, 932, 940, 960, 986, 1008]}, "dispersion_cm-1": {"(ζ, 0, 0)": {"ζ = 0": [0, 0, 0, 47, 53, 68, 92, 98, 101, 102, 111, 131, 132, 142, 156, 161, 168, 175, 178, 192, 201, 201, 210, 218, 232, 232, 240, 247, 247, 258, 262, 270, 276, 278, 280, 283, 301, 311, 313, 324, 331, 335, 356, 364, 383, 386, 394, 399, 408, 409, 412, 417, 438, 445, 465, 477, 478, 482, 503, 569, 604, 659, 775, 802, 817, 820, 821, 831, 849, 881, 884, 893, 900, 925, 945, 950, 977, 1004], "ζ = 1/2*": [33, 53, 59, 65, 67, 73, 83, 89, 91, 105, 109, 122, 130, 141, 149, 163, 165, 177, 185, 187, 199, 200, 215, 216, 225, 230, 239, 246, 250, 256, 259, 263, 274, 274, 282, 293, 302, 308, 314, 331, 333, 340, 353, 365, 380, 383, 393, 395, 400, 409, 416, 424, 437, 441, 461, 474, 482, 487, 503, 564, 599, 663, 777, 804, 817, 821, 822, 834, 852, 882, 884, 892, 904, 925, 943, 944, 971, 1007], "ζ = 1": [53, 65, 66, 76, 79, 94, 97, 98, 99, 101, 106, 108, 108, 133, 144, 165, 166, 178, 181, 185, 192, 202, 220, 221, 223, 228, 242, 245, 247, 249, 260, 260, 271, 272, 290, 290, 303, 315, 317, 332, 336, 348, 355, 359, 384, 388, 388, 390, 396, 403, 424, 429, 434, 442, 460, 470, 473, 488, 518, 553, 603, 666, 779, 808, 816, 820, 821, 843, 852, 881, 884, 898, 904, 923, 940, 940, 964, 1012]}, "(0, ζ, 0)": {"ζ = 0": [0, 0, 0, 47, 53, 68, 92, 98, 100, 104, 111, 131, 132, 142, 156, 161, 168, 175, 177, 192, 201, 202, 210, 218, 231, 234, 240, 247, 247, 252, 262, 264, 276, 280, 282, 301, 303, 313, 324, 331, 335, 336, 364, 367, 367, 394, 399, 399, 405, 412, 417, 428, 445, 452, 465, 477, 478, 482, 495, 503, 589, 659, 773, 802, 817, 820, 830, 848, 849, 881, 887, 900, 904, 934, 945, 972, 977, 1018], "ζ = 1/2*": [57, 69, 89, 94, 105, 108, 119, 127, 129, 132, 133, 139, 149, 153, 165, 166, 174, 174, 188, 198, 202, 209, 211, 214, 219, 220, 245, 253, 261, 267, 276, 278, 279, 287, 293, 295, 300, 308, 312, 323, 330, 335, 348, 352, 355, 367, 374, 389, 391, 401, 415, 434, 445, 460, 469, 479, 480, 492, 512, 522, 589, 656, 776, 802, 816, 820, 831, 831, 858, 875, 919, 924, 926, 936, 941, 964, 972, 1020], "ζ = 1": [53, 65, 66, 76, 79, 94, 97, 98, 99, 101, 106, 108, 108, 133, 144, 165, 166, 178, 181, 185, 192, 202, 220, 221, 223, 228, 242, 245, 247, 249, 260, 260, 271, 272, 290, 290, 303, 315, 317, 332, 336, 348, 355, 359, 384, 388, 388, 390, 396, 403, 424, 429, 434, 442, 460, 470, 473, 488, 518, 553, 603, 666, 779, 808, 816, 820, 821, 843, 852, 881, 884, 898, 904, 923, 940, 940, 964, 1012]}, "(0, 0, ζ)": {"ζ = 0": [0, 0, 0, 47, 53, 68, 92, 98, 100, 102, 111, 131, 132, 142, 156, 161, 174, 175, 187, 192, 201, 201, 210, 218, 232, 232, 240, 247, 247, 255, 262, 264, 276, 278, 280, 283, 301, 311, 313, 324, 331, 335, 361, 364, 386, 394, 399, 399, 409, 412, 417, 425, 428, 445, 470, 478, 482, 483, 503, 522, 621, 659, 796, 802, 817, 820, 821, 846, 849, 881, 884, 894, 900, 926, 944, 945, 977, 989], "ζ = 1/4*": [26, 33, 54, 60, 61, 72, 80, 86, 103, 107, 112, 127, 132, 143, 150, 160, 170, 175, 187, 193, 202, 203, 210, 221, 228, 228, 236, 243, 251, 255, 260, 266, 276, 278, 282, 288, 300, 301, 316, 330, 335, 338, 351, 374, 383, 390, 392, 404, 412, 415, 419, 425, 431, 440, 464, 478, 478, 490, 503, 525, 616, 665, 780, 816, 820, 821, 822, 846, 848, 876, 881, 884, 909, 927, 942, 945, 980, 988], "ζ = 1/2": [44, 57, 62, 66, 68, 73, 73, 100, 104, 107, 117, 120, 129, 132, 150, 151, 170, 183, 184, 197, 201, 204, 209, 218, 223, 226, 234, 244, 250, 256, 261, 268, 272, 280, 287, 291, 294, 299, 317, 334, 336, 343, 349, 380, 382, 385, 387, 406, 415, 417, 419, 424, 434, 438, 460, 475, 475, 494, 503, 527, 613, 669, 773, 816, 820, 821, 839, 845, 852, 857, 881, 884, 913, 928, 941, 944, 983, 988]}}, "density_of_states": {"bin_width_cm-1": 100, "percent_of_modes": [8, 19, 20, 16, 12, 3, 2, 1, 10, 8, 1]}, "mean_frequency_cm-1": 404, "mean_frequency_by_element_cm-1": {"Zr": 229, "As": 340, "O": 457}, "debye_temperature_of_the_mean_frequency_K": 775, "widest_gap_cm-1": 97, "branch_groups": [{"branches": 60, "range_cm-1": [0, 572], "kinetic_energy_percent": {"O": 63, "Zr": 20, "As": 17}}, {"branches": 2, "range_cm-1": [588, 672], "kinetic_energy_percent": {"O": 93}}, {"branches": 16, "range_cm-1": [769, 1022], "kinetic_energy_percent": {"O": 88, "As": 11}}], "zero_point_energy_meV_per_atom": 75.1, "vibrational_free_energy_meV_per_atom": {"50 K": 75, "100 K": 73, "200 K": 64, "298 K": 48, "600 K": -36, "1000 K": -201}, "vibrational_entropy_J_per_K_mol_atoms": {"50 K": 1.3, "100 K": 4.9, "200 K": 12.5, "298 K": 19.0, "600 K": 33.4, "1000 K": 45.3}, "isochoric_heat_capacity_J_per_K_mol_atoms": {"50 K": 2.9, "100 K": 7.8, "200 K": 14.4, "298 K": 18.1, "600 K": 22.5, "1000 K": 24.0}, "isochoric_specific_heat_at_298_K_J_per_g_K": 0.493, "mean_on_site_force_constant_N_per_m": {"Zr": 367, "As": 804, "O": 274}, "rms_displacement_along_one_axis_at_298_K_Å": {"Zr": 0.069, "As": 0.071, "O": 0.106}, "rms_displacement_along_one_axis_at_0_K_Å": {"Zr": 0.034, "As": 0.035, "O": 0.062}, "rms_displacement_by_axis_at_298_K_Å": {"Zr": {"a": 0.068, "b": 0.07, "c": 0.065}, "As": {"a": 0.073, "b": 0.068, "c": 0.076}, "O": {"a": 0.104, "b": 0.109, "c": 0.11}}}, "ground_state": {"method": "r²SCAN", "program": "dft", "energy_above_hull_meV_per_atom": 0, "magnetic_order": "none"}, "notes_on_the_results": {"notes": ["The zone's boundary is listed only where a wave doubles the cell. The softest mode there has 36% of its kinetic energy on Zr, 34% on O and 30% on As, and moves the atoms mostly along b.", "The remaining notes are on the crystal's structure and ground state.", "Learned potentials relaxed some other structures of this formula and put them higher, and DFT didn't calculate them, so one may still be lower."]}, "run_times": {"this_property": ["r²SCAN single point (26 atoms, 32 k-points): 22 s on 4 vCPUs (AMD EPYC).", "r²SCAN single point, 198 runs: from 7 s (26 atoms, 32 k-points) to 41 s (52 atoms, 16 k-points) on 16 vCPUs, summing to 48 min.", "r²SCAN DFPT permittivity and Born charges with their ground state (26 atoms, 36 k-points, further k-points of its own for the field's response): 26 s on 16 vCPUs (AMD EPYC).", "phonopy, phonon spectrum and thermal properties from given force constants (26 atoms): 11 s on 4 vCPUs (AMD EPYC).", "phonopy, phonon density of states from given force constants (26 atoms): 5 s on 4 vCPUs (AMD EPYC).", "phonopy, phonon dispersion from given force constants (26 atoms): 2 s on 4 vCPUs (AMD EPYC).", "Together these used 13 vCPU-hours."]}}